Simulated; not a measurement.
{"formula": "Sc2RuAl4Ge2", "space_group": "I4/mmm", "property": "plasma frequency and Fermi velocity", "method": {"name": "r²SCAN", "program": "The DFT code and BoltzTraP2 26.3.1", "known_error": "In our tests on 28 metals, its plasma frequencies missed the measured ones by 13% in the median and were mostly too high, most of all in the magnets Fe and FeSn, at 1.7 and 2.6 times the measured."}, "notes": ["BoltzTraP2 interpolated the bands from 918 irreducible k-points. The sums over the Fermi surface are at 300 K, without spin–orbit coupling. The plasma frequency is Drude's, unscreened. All electrons are taken to have one mean free path λ, which isn't calculated. Correlations that make electrons heavier are left out."], "structure": {"cell": {"a": 4.09, "c": 19.064}, "sites": [["Sc", "4e", 0, 0, 0.184], ["Ru", "2a", 0, 0, 0], ["Al", "8g", 0, 0.5, 0.0714], ["Ge", "4e", 0, 0, 0.3289]], "relaxed_in": "r²SCAN", "starting_structure": "a guess, made by putting other elements into a structure that a learned potential had relaxed, and scaling its cell"}, "values": {"plasma_frequency_eV": 3.56, "rms_fermi_velocity_1e5_m_per_s": 4.6, "resistivity_times_mean_free_path_1e-16_ohm_m2": 18.6, "lowest_plasma_frequency_eV": 3.17, "highest_plasma_frequency_eV": 3.74, "resistivity_times_mean_free_path_along_best_axis_1e-16_ohm_m2": 17.0, "resistivity_times_mean_free_path_along_worst_axis_1e-16_ohm_m2": 22.9}, "ground_state": {"method": "r²SCAN", "program": "dft", "energy_above_hull_meV_per_atom": 18, "magnetic_order": "none"}, "notes_on_the_results": {"notes": ["The plasma frequency is 3.74 eV in the ab plane and 3.17 along c, with a root mean square of 3.56. On their own k-mesh, these sums have 0.41 states per eV and atom at the Fermi level.", "The resistivity times λ is 17.0 × 10⁻¹⁶ Ω m² in the ab plane and 22.9 along c, with a harmonic mean of 18.6."]}, "run_times": {"this_property": ["r²SCAN single point with band energies (9 atoms, 288 k-points, bands at 60 k-points): 11 s on 4 vCPUs (AMD EPYC).", "r²SCAN single point with band energies, 6 runs (9 atoms, 288 k-points): from 6 s (bands at 157 k-points) to 16 s (bands at 918 k-points) on 16 vCPUs (AMD EPYC), summing to 72 s.", "BoltzTraP2, band interpolation and Boltzmann transport, 4 runs (9 atoms, 5 bands): from 3 s (60 irreducible k-points) to 8 s (918 irreducible k-points) on 4 vCPUs (AMD EPYC), summing to 18 s.", "Together these used 21 vCPU-minutes."]}}